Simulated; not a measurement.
{"series": "Local modes of B_Ga–Mg_Ga in wurtzite GaN, by charge", "what_changes": "the charge", "about": "These values are gathered from the members' own records, and the series may have further members that aren't given here. A pair of members is compared in the methods that have both. The methods disagree on it if two put it in opposite orders, each by more than any stated margin, and it's otherwise too close to tell if one is within that margin. Signs are counted likewise. A percentage is null where the mean size is within the margin. Agreement between methods doesn't show that they're right.", "quantities": [{"quantity": "the harmonic wavenumber of the highest local vibrational mode of the defect's light atoms and their neighbours, in cm⁻¹", "methods_and_checks": ["Plane-wave PAW DFT in VASP, by finite displacements, in cells of 64 to 224 sites. Each method relaxes the defect itself, on one fixed lattice. A mode counts as local only outside the host's phonon bands, so a defect with none may still vibrate faster than one whose mode lies in a gap between them. Another method's value is for the mode that is highest in r²SCAN, though it may not be that method's own highest. It's r²SCAN's value times their ratio, which may be from a smaller cell or fewer k-points. A small v is a vacancy. For modes of heavier atoms, r²SCAN passed a check against 45 measured lines in semiconductors, with none in an oxide. It found no mode for one. Its harmonic values of the rest were 2.0% off on average and 9% at worst, and its changes between defects in one host were 8% off, with the right sign in 269 of the 270 that were over 3%. HSE06 was about 2% off, and PBEsol and RPBE 3 to 4% too low."], "members": [{"member": "-1", "note": "In r²SCAN it lies 8% above the host's phonon bands. The light atom with the largest share is B (50%), which is nearest to N at 1.59 Å and N at 1.67 Å.", "r²SCAN": 804.0, "HSE06": 821.0, "PBEsol": 799.0, "RPBE": 808.0}, {"member": "0", "note": "In r²SCAN it lies 35% above the host's phonon bands. The light atom with the largest share is B (64%), which is nearest to N at 1.49 Å and N at 1.53 Å.", "r²SCAN": 1001.0, "HSE06": 1025.0}], "agreement": {"margin": 10.0, "all methods": {"on_each_member's_sign": {"agree": 2, "disagree": 0}, "on_each_pair's_order": {"agree": 1, "disagree": 0}}, "HSE06 against r²SCAN": {"on_each_member's_sign": {"agree": 2, "disagree": 0}, "on_each_pair's_order": {"agree": 1, "disagree": 0}, "mean_difference": 20.5, "mean_absolute_difference_as_percent_of_the_mean_size": 2.3, "mean_absolute_difference_in_changes_between_members_as_percent_of_their_mean_size": 3.6}}}]}